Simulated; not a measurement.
{"formula": "Ac(BH4)3", "space_group": "Fm-3c", "property": "Bader charges", "method": {"name": "r²SCAN, with Bader's analysis of the density", "program": "our DFT code", "known_error": "In our tests on over 100 crystals, our DFT code's and VASP's mean charges of an element differed by 0.01 e in the median, and by about 0.3 e at most, in perchlorates, where our DFT code's match a calculation with all the electrons."}, "notes": ["A Bader charge is not an oxidation state: in a salt it's usually smaller, and in an alloy it also counts how the atoms share the space.", "Our own script averages the atoms' charges, and gives any maximum of the density on a bond between two like atoms of a non-metal or metalloid to those atoms.", "The values leave out spin–orbit coupling.", "The remaining notes are on the crystal's structure and ground state.", "The gap in r²SCAN is typically 20 to 30% too narrow, by our tests.", "With spin–orbit coupling a gap in r²SCAN is usually too narrow, so it needn't be nearer the real one than the gap without."], "values": {"mean_charges_e": {"Ac": 2.25, "B": 1.8, "H": -0.64}, "mean_basin_volumes_Å3": {"Ac": 23.2, "B": 3.7, "H": 10.8}}, "structure": {"cell": {"a": 12.069}, "sites": [["Ac", "8b", 0, 0, 0], ["B", "24c", 0.25, 0, 0], ["H", "96i", 0, 0.0846, 0.1941]], "relaxed_in": "r²SCAN", "starting_structure": "a guess, made by putting other elements into another crystal's structure, and relaxing or resizing it with learned potentials"}, "ground_state": {"method": "r²SCAN", "program": "our DFT code", "energy_above_hull_meV_per_atom": 0, "magnetic_order": "none"}, "notes_on_the_results": {"notes": ["The basins leave out 25% of the cell, where the density is under 0.001 electrons per bohr³."]}, "run_times": {"this_property": ["Our DFT code, r²SCAN single point with Bader charges (32 atoms, 5×5×5 k-mesh): 33 s on 4 vCPUs (Intel Xeon)."]}}